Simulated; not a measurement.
{"material": "Pnnm RuAs₂(010) on P6₃mc InN(10-10)", "family": "junctions of semiconductors and insulators", "design": {"substrate": "InN", "film": "RuAs2", "fit": 1}, "method": "One abrupt interface between two stoichiometric slabs in vacuum, at 0 K, with the film strained to the substrate. Indices are on the axes of each space group's standard setting. Each crystal was relaxed beforehand in r²SCAN+rVV10 in VASP. The learned potential PET-MAD ranked its faces and endings, and with D3 chose the arrangement, and but for magnetic metals and some other magnets set the film's thinning and inner displacements and each slab's far face, which DFT holds as they are. r²SCAN+rVV10 in our DFT code (PAW, 480 eV, dipole correction) relaxed up to 6 Å on each side of the interface, and the same atoms of each slab alone, for up to three pairs of endings. The values are those of the pair with the highest work of separation less the cost of its two cuts, which is the potential's less what the bare slabs gain in DFT. Band edges are those of the unstrained bulk crystals in HSE06, plus any spin–orbit shift from r²SCAN in VASP, lined up by the atoms' potentials in each slab's middle, and followed to the interface along any field there.", "check_against_measurements": {"summary": "The valence offsets were compared with published measurements on 103 pairs, whatever face was measured, and the conduction offsets on 40, many of them derived from measured gaps. They were 0.91 and 0.93 eV off (root mean square). Half of the valence offsets were within 0.38 eV, but 19 missed by over 1 eV, and the worst by 3.9 eV. Sorted afterwards, those with a face that is said to be made neutral by a partly filled plane, or with a warning of a field, did no better than predicting no change, and those with a gap of over 6 eV were about 1.2 eV off. The work and the dipole are unchecked. About a fifth of the library was added after this comparison: most of its magnets, ordered alloys and semimetals, every crystal of over 24 atoms, and those with Pr, Nd or a noble gas.", "properties": {"valence offset": {"bar": "missed, with a mean error in a change of 0.92 eV, against a bar of 0.35 and 1.76 for predicting no change", "least_change_taken_as_resolved": "0.95 eV"}, "conduction offset": {"bar": "missed, with a mean error in a change of 0.70 eV, against a bar of 0.35 and 1.42 for predicting no change", "least_change_taken_as_resolved": "0.95 eV"}}}, "warnings": ["Nothing tests how far the two crystals would react in time, or whether this interface could be grown. Other faces, endings or oxygen contents can give very different values."], "caution": "Some of these results are doubtful; see the notes after them.", "substrate": {"formula": "InN", "space_group": "P6_3mc", "lattice_lengths_A": [3.54, 3.54, 5.723], "face": "(10-10)", "cells_in_the_ending": 1, "outer_planes_before_relaxing": "InN, InN at 1.0 Å", "on_the_relaxed_bare_face": "each element's outermost atom lies at a depth of 0.0 Å for N and 0.3 Å for In", "hse06_gap_eV": 0.68, "r2scan_rvv10_gap_without_spin_orbit_coupling_eV": 0.04, "spin_orbit_coupling_included": true, "bare_ionisation_energy_eV": 5.9, "bare_electron_affinity_eV": 5.21}, "film": {"formula": "RuAs2", "space_group": "Pnnm", "lattice_lengths_A": [5.427, 6.193, 2.992], "face": "(010)", "cells_in_the_ending": 1, "outer_planes_before_relaxing": "As, Ru at 0.8 Å, As at 1.7 Å", "on_the_relaxed_bare_face": "each element's outermost atom lies at a depth of 0.0 Å for As and 1.1 Å for Ru", "note": "The lattice lengths are the unstrained crystal's, and the bare levels the strained film's.", "hse06_gap_eV": 1.0, "r2scan_rvv10_gap_without_spin_orbit_coupling_eV": 0.62, "spin_orbit_coupling_included": true, "bare_ionisation_energy_eV": 5.85, "bare_electron_affinity_eV": 4.86}, "fit": "4 cells of RuAs₂(010) on 3 of InN(10-10), with [001] along [0001], in 60.8 Å² and 192 atoms; the film is strained by −2.1% and −4.3% in the plane and +1.1% along its normal", "values": {"valence_offset_eV": 0.42, "conduction_offset_eV": 0.73, "work_of_separation_J_per_m2": 1.08, "shortest_distance_across_A": 1.89, "interface_dipole_eV": 0.37, "alignment": "staggered (type II), with the lower conduction edge in InN and the higher valence edge in RuAs₂"}, "standard_errors": {"valence_offset_eV": 0.2, "conduction_offset_eV": 0.2, "interface_dipole_eV": 0.2}, "definitions": {"valence_offset_eV": "The film's valence edge less the substrate's.", "conduction_offset_eV": "The film's conduction edge less the substrate's.", "work_of_separation_J_per_m2": "The energy to part the interface into two relaxed slabs, with the film still strained.", "shortest_distance_across_A": "The shortest distance between an atom of the substrate and one of the film.", "interface_dipole_eV": "How far joining raises the film's levels against the substrate's, from where a common vacuum level puts them.", "standard_errors": "Rough allowances for tied endings, a field in a slab, charge in r²SCAN's bands or a semimetal's gap on the k-mesh. They aren't statistical, and leave out the method's own error."}, "search": ["the learned potential PET-MAD, with D3's dispersion, relaxed 32 placings, and has a work of separation of 1.29 J/m² for this one", "InN ends, before relaxing and in one cell of its face, in InN, InN at 1.0 Å", "RuAs₂ ends, before relaxing and in one cell of its face, in As, Ru at 0.8 Å, As at 1.7 Å"], "other_endings": [], "bonding": "shortest distance across 1.89 Å (As–N, the film's atom first); contacts within 1.17 times their covalent radii and 0.7 Å of both atoms' shortest: As–N 3.3 per nm² at 1.89–1.92 Å, As–In 3.3 per nm² at 2.61 Å, Ru–In 1.6 per nm² at 2.74 Å", "structure": {"cell_A": [[0.0, 5.723, 0.0], [-10.621, 0.0, 0.0], [0.0, 0.0, 61.44]], "symbols": "In N In N In N In N In N In N In N In N In N In N In N In N In N In N In N In N In N In N In N In N In N In N In N In N In N In N In N In N In N In N In N In N In N In N In N In N In N In N In N In N In N In N In N In N In N In N In N In N As Ru As As Ru As As Ru As As Ru As As Ru As As Ru As As Ru As As Ru As As Ru As As Ru As As Ru As As Ru As As Ru As As Ru As As Ru As As Ru As As Ru As As Ru As As Ru As As Ru As As Ru As As Ru As As Ru As As Ru As As Ru As As Ru As As Ru As As Ru As As Ru As As Ru As As Ru As As Ru As", "substrate_atoms": 96, "positions_from_the_learned_potential_A": [[-5.31, 5.55, 6.97], [-5.31, 3.54, 6.68], [-7.08, 2.88, 7.61], [-7.08, 0.72, 7.7], [-3.54, 5.71, 9.8], [-3.54, 3.56, 9.73], [-5.31, 2.89, 10.75], [-5.31, 0.71, 10.76], [-5.31, 0.01, 12.8], [-5.31, 3.57, 12.8], [-7.08, 2.87, 13.82], [-7.08, 0.7, 13.82], [-3.54, 0.01, 15.87], [-3.54, 3.57, 15.87], [-5.31, 2.87, 16.89], [-5.31, 0.7, 16.89], [-5.31, 0.01, 18.93], [-5.31, 3.57, 18.93], [-7.08, 2.87, 19.96], [-7.08, 0.7, 19.96], [-3.54, 0.01, 22.0], [-3.54, 3.57, 22.0], [-5.31, 2.87, 23.02], [-5.31, 0.7, 23.02], [-5.31, 0.02, 25.04], [-5.29, 3.59, 25.03], [-7.04, 2.86, 25.99], [-7.08, 0.71, 26.08], [-3.66, 0.0, 28.1], [-3.57, 3.57, 28.05], [-5.27, 2.87, 29.22], [-5.31, 0.7, 29.26], [-1.77, 5.55, 6.97], [-1.77, 3.54, 6.68], [-3.54, 2.88, 7.61], [-3.54, 0.72, 7.7], [-0.0, 5.71, 9.8], [-0.0, 3.56, 9.73], [-1.77, 2.89, 10.75], [-1.77, 0.71, 10.76], [-1.77, 0.01, 12.8], [-1.77, 3.57, 12.8], [-3.54, 2.87, 13.82], [-3.54, 0.7, 13.82], [-0.0, 0.01, 15.87], [-0.0, 3.57, 15.87], [-1.77, 2.87, 16.89], [-1.77, 0.7, 16.89], [-1.77, 0.01, 18.93], [-1.77, 3.57, 18.93], [-3.54, 2.87, 19.96], [-3.54, 0.7, 19.96], [-0.0, 0.01, 22.0], [-0.0, 3.57, 22.0], [-1.77, 2.87, 23.02], [-1.77, 0.7, 23.02], [-1.76, 0.02, 25.07], [-1.76, 3.58, 25.07], [-3.55, 2.87, 26.03], [-3.53, 0.71, 26.08], [-0.06, 0.02, 28.31], [-10.62, 3.59, 28.13], [-1.79, 2.9, 29.03], [-1.96, 0.71, 29.35], [-8.85, 5.55, 6.97], [-8.85, 3.54, 6.68], [-0.0, 2.88, 7.61], [-0.0, 0.72, 7.7], [-7.08, 5.71, 9.8], [-7.08, 3.56, 9.73], [-8.85, 2.89, 10.75], [-8.85, 0.71, 10.76], [-8.85, 0.01, 12.8], [-8.85, 3.57, 12.8], [-10.62, 2.87, 13.82], [-10.62, 0.7, 13.82], [-7.08, 0.01, 15.87], [-7.08, 3.57, 15.87], [-8.85, 2.87, 16.89], [-8.85, 0.7, 16.89], [-8.85, 0.01, 18.93], [-8.85, 3.57, 18.93], [-10.62, 2.87, 19.96], [-10.62, 0.7, 19.96], [-7.08, 0.01, 22.0], [-7.08, 3.57, 22.0], [-8.85, 2.87, 23.02], [-8.85, 0.7, 23.02], [-8.87, 0.02, 25.08], [-8.85, 3.57, 25.08], [-0.01, 2.87, 26.04], [-0.02, 0.7, 26.24], [-6.95, 0.01, 28.12], [-6.94, 3.58, 28.02], [-8.75, 2.89, 28.85], [-8.75, 0.71, 29.16], [-0.3, 4.92, 54.76], [-2.06, 0.62, 53.74], [-3.88, 4.92, 53.0], [-1.24, 0.62, 51.56], [-4.77, 4.92, 50.72], [-3.01, 0.63, 49.87], [-0.34, 4.92, 48.45], [-2.12, 0.62, 47.6], [-3.9, 4.91, 46.75], [-1.25, 0.62, 45.32], [-4.78, 4.92, 44.47], [-3.0, 0.63, 43.62], [-0.34, 4.92, 42.19], [-2.12, 0.62, 41.34], [-3.9, 4.91, 40.49], [-1.25, 0.62, 39.06], [-4.78, 4.92, 38.21], [-3.0, 0.63, 37.36], [-0.38, 4.92, 35.97], [-2.14, 0.63, 35.09], [-3.91, 4.92, 34.19], [-1.18, 0.63, 32.89], [-4.71, 4.95, 31.91], [-2.81, 0.6, 31.11], [-5.61, 4.92, 54.76], [-7.37, 0.62, 53.74], [-9.19, 4.92, 53.0], [-6.55, 0.62, 51.56], [-10.08, 4.92, 50.72], [-8.32, 0.63, 49.87], [-5.65, 4.92, 48.45], [-7.43, 0.62, 47.6], [-9.21, 4.91, 46.75], [-6.56, 0.62, 45.32], [-10.09, 4.92, 44.47], [-8.31, 0.63, 43.62], [-5.65, 4.92, 42.19], [-7.43, 0.62, 41.34], [-9.21, 4.91, 40.49], [-6.56, 0.62, 39.06], [-10.09, 4.92, 38.21], [-8.31, 0.63, 37.36], [-5.65, 4.93, 35.92], [-7.42, 0.63, 35.05], [-9.2, 4.92, 34.29], [-6.49, 0.63, 32.72], [-10.1, 4.9, 32.13], [-8.5, 0.61, 31.07], [-0.3, 2.06, 54.76], [-2.06, 3.48, 53.74], [-3.88, 2.06, 53.0], [-1.24, 3.49, 51.56], [-4.77, 2.05, 50.72], [-3.01, 3.49, 49.87], [-0.34, 2.06, 48.45], [-2.12, 3.48, 47.6], [-3.9, 2.05, 46.75], [-1.25, 3.48, 45.32], [-4.78, 2.05, 44.47], [-3.0, 3.5, 43.62], [-0.34, 2.06, 42.19], [-2.12, 3.48, 41.34], [-3.9, 2.05, 40.49], [-1.25, 3.48, 39.06], [-4.78, 2.05, 38.21], [-3.0, 3.5, 37.36], [-0.37, 2.06, 35.96], [-2.14, 3.49, 35.12], [-3.9, 2.06, 34.19], [-1.19, 3.49, 32.97], [-4.69, 2.0, 31.88], [-2.86, 3.51, 31.3], [-5.61, 2.06, 54.76], [-7.37, 3.48, 53.74], [-9.19, 2.06, 53.0], [-6.55, 3.49, 51.56], [-10.08, 2.05, 50.72], [-8.32, 3.49, 49.87], [-5.65, 2.06, 48.45], [-7.43, 3.48, 47.6], [-9.21, 2.05, 46.75], [-6.56, 3.48, 45.32], [-10.09, 2.05, 44.47], [-8.31, 3.5, 43.62], [-5.65, 2.06, 42.19], [-7.43, 3.48, 41.34], [-9.21, 2.05, 40.49], [-6.56, 3.48, 39.06], [-10.09, 2.05, 38.21], [-8.31, 3.5, 37.36], [-5.64, 2.05, 35.92], [-7.4, 3.49, 35.09], [-9.2, 2.06, 34.29], [-6.42, 3.48, 32.82], [-10.08, 2.08, 32.12], [-8.32, 3.53, 31.31]], "relaxed_positions_A": [[-5.31, 5.55, 6.97], [-5.31, 3.54, 6.68], [-7.08, 2.88, 7.61], [-7.08, 0.72, 7.7], [-3.54, 5.71, 9.8], [-3.54, 3.56, 9.73], [-5.31, 2.89, 10.75], [-5.31, 0.71, 10.76], [-5.31, 0.01, 12.8], [-5.31, 3.57, 12.8], [-7.08, 2.87, 13.82], [-7.08, 0.7, 13.82], [-3.54, 0.01, 15.87], [-3.54, 3.57, 15.87], [-5.31, 2.87, 16.89], [-5.31, 0.7, 16.89], [-5.31, 0.01, 18.93], [-5.31, 3.57, 18.93], [-7.08, 2.87, 19.96], [-7.08, 0.7, 19.96], [-3.54, 0.01, 22.0], [-3.54, 3.57, 22.0], [-5.31, 2.87, 23.02], [-5.31, 0.7, 23.02], [-5.31, -0.02, 25.04], [-5.3, 3.55, 25.03], [-7.04, 2.8, 26.01], [-7.09, 0.64, 26.08], [-3.67, -0.1, 28.11], [-3.6, 3.47, 28.06], [-5.3, 2.68, 29.31], [-5.32, 0.47, 29.28], [-1.77, 5.55, 6.97], [-1.77, 3.54, 6.68], [-3.54, 2.88, 7.61], [-3.54, 0.72, 7.7], [-0.0, 5.71, 9.8], [-0.0, 3.56, 9.73], [-1.77, 2.89, 10.75], [-1.77, 0.71, 10.76], [-1.77, 0.01, 12.8], [-1.77, 3.57, 12.8], [-3.54, 2.87, 13.82], [-3.54, 0.7, 13.82], [0.0, 0.01, 15.87], [0.0, 3.57, 15.87], [-1.77, 2.87, 16.89], [-1.77, 0.7, 16.89], [-1.77, 0.01, 18.93], [-1.77, 3.57, 18.93], [-3.54, 2.87, 19.96], [-3.54, 0.7, 19.96], [0.0, 0.01, 22.0], [0.0, 3.57, 22.0], [-1.77, 2.87, 23.02], [-1.77, 0.7, 23.02], [-1.76, -0.0, 25.08], [-1.77, 3.56, 25.06], [-3.56, 2.82, 26.04], [-3.54, 0.66, 26.09], [-0.06, 0.03, 28.36], [-10.62, 3.6, 28.12], [-1.79, 2.91, 29.02], [-1.99, 0.74, 29.38], [-8.85, 5.55, 6.97], [-8.85, 3.54, 6.68], [0.0, 2.88, 7.61], [-0.0, 0.72, 7.7], [-7.08, 5.71, 9.8], [-7.08, 3.56, 9.73], [-8.85, 2.89, 10.75], [-8.85, 0.71, 10.76], [-8.85, 0.01, 12.8], [-8.85, 3.57, 12.8], [-10.62, 2.87, 13.82], [-10.62, 0.7, 13.82], [-7.08, 0.01, 15.87], [-7.08, 3.57, 15.87], [-8.85, 2.87, 16.89], [-8.85, 0.7, 16.89], [-8.85, 0.01, 18.93], [-8.85, 3.57, 18.93], [-10.62, 2.87, 19.96], [-10.62, 0.7, 19.96], [-7.08, 0.01, 22.0], [-7.08, 3.57, 22.0], [-8.85, 2.87, 23.02], [-8.85, 0.7, 23.02], [-8.88, -0.0, 25.09], [-8.85, 3.55, 25.08], [-0.01, 2.86, 26.05], [-0.02, 0.69, 26.26], [-6.96, -0.11, 28.11], [-6.93, 3.45, 28.03], [-8.77, 2.87, 28.86], [-8.73, 0.7, 29.21], [-0.27, 5.06, 54.8], [-2.03, 0.76, 53.77], [-3.85, 5.06, 53.04], [-1.21, 0.77, 51.59], [-4.74, 5.06, 50.76], [-2.98, 0.77, 49.9], [-0.31, 5.06, 48.49], [-2.09, 0.76, 47.64], [-3.87, 5.06, 46.79], [-1.22, 0.76, 45.36], [-4.75, 5.06, 44.51], [-2.97, 0.78, 43.66], [-0.31, 5.06, 42.23], [-2.09, 0.76, 41.38], [-3.87, 5.06, 40.53], [-1.22, 0.76, 39.1], [-4.75, 5.06, 38.25], [-2.97, 0.78, 37.4], [-0.36, 5.06, 36.0], [-2.11, 0.77, 35.12], [-3.88, 5.08, 34.21], [-1.19, 0.78, 32.88], [-4.68, 5.16, 31.91], [-2.85, 0.78, 31.1], [-5.58, 5.06, 54.8], [-7.34, 0.76, 53.77], [-9.16, 5.06, 53.04], [-6.52, 0.77, 51.59], [-10.05, 5.06, 50.76], [-8.29, 0.77, 49.9], [-5.62, 5.06, 48.49], [-7.4, 0.76, 47.64], [-9.18, 5.06, 46.79], [-6.53, 0.76, 45.36], [-10.06, 5.06, 44.51], [-8.28, 0.78, 43.66], [-5.62, 5.06, 42.23], [-7.4, 0.76, 41.38], [-9.18, 5.06, 40.53], [-6.53, 0.76, 39.1], [-10.06, 5.06, 38.25], [-8.28, 0.78, 37.4], [-5.62, 5.08, 35.94], [-7.41, 0.78, 35.06], [-9.18, 5.05, 34.33], [-6.47, 0.83, 32.68], [-10.09, 5.02, 32.17], [-8.49, 0.68, 31.08], [-0.27, 2.2, 54.8], [-2.03, 3.63, 53.77], [-3.85, 2.2, 53.04], [-1.21, 3.63, 51.59], [-4.74, 2.2, 50.76], [-2.98, 3.63, 49.9], [-0.31, 2.2, 48.49], [-2.09, 3.62, 47.64], [-3.87, 2.2, 46.79], [-1.22, 3.63, 45.36], [-4.75, 2.2, 44.51], [-2.97, 3.64, 43.66], [-0.31, 2.2, 42.23], [-2.09, 3.62, 41.38], [-3.87, 2.2, 40.53], [-1.22, 3.63, 39.1], [-4.75, 2.2, 38.25], [-2.97, 3.64, 37.4], [-0.34, 2.2, 35.99], [-2.12, 3.63, 35.16], [-3.89, 2.21, 34.26], [-1.19, 3.61, 32.98], [-4.67, 2.27, 31.95], [-2.84, 3.68, 31.28], [-5.58, 2.2, 54.8], [-7.34, 3.63, 53.77], [-9.16, 2.2, 53.04], [-6.52, 3.63, 51.59], [-10.05, 2.2, 50.76], [-8.29, 3.63, 49.9], [-5.62, 2.2, 48.49], [-7.4, 3.62, 47.64], [-9.18, 2.2, 46.79], [-6.53, 3.63, 45.36], [-10.06, 2.2, 44.51], [-8.28, 3.64, 43.66], [-5.62, 2.2, 42.23], [-7.4, 3.62, 41.38], [-9.18, 2.2, 40.53], [-6.53, 3.63, 39.1], [-10.06, 2.2, 38.25], [-8.28, 3.64, 37.4], [-5.63, 2.2, 35.97], [-7.37, 3.64, 35.12], [-9.17, 2.22, 34.3], [-6.41, 3.69, 32.84], [-10.03, 2.21, 32.12], [-8.28, 3.67, 31.3]], "largest_force_eV_per_A": 0.044}, "notes_on_the_results": {"warnings": ["r²SCAN all but closes InN's gap, so its edges are less sure.", "In r²SCAN's narrower gaps the two crystals' bands overlap, so charge that passes between them may make the offsets too small."]}, "run_times": ["structure search with the learned potential PET-MAD and D3 (192 atoms): 179 s on 16 vCPUs (Intel Xeon).", "r²SCAN+rVV10 potentials and edges of a bulk crystal in our DFT code, 2 runs (4 to 6 atoms): 4 to 9 s each on 16 vCPUs (AMD EPYC).", "HSE06 band edges of a bulk crystal in our DFT code, 2 runs (4 to 6 atoms): 6 to 8 s each on 16 vCPUs (AMD EPYC).", "r²SCAN+rVV10 relaxation of a slab in our DFT code, 3 runs (96 to 192 atoms): 116 to 1,782 s each on 16 vCPUs (AMD EPYC, Intel Xeon).", "r²SCAN+rVV10 single point of a slab in our DFT code, 3 runs (96 to 192 atoms): 47 to 360 s each on 16 vCPUs (AMD EPYC)."]}